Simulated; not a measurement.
{"property": "wetting of a surface by a metal: the energies of its first pseudomorphic layers", "metal": "Ag", "substrate": "Ti(0001)", "series": ["Whole layers on Ti(0001), by the metal", "Whole layers of Ag, by the substrate"], "slab": "The slab was cut from the bulk crystal, and its lowest 2 atoms are held. Its cell has 8 atoms.", "method": "Plane-wave PAW DFT, with a dipole correction, a 16×16 k-mesh and 0.15 eV of Gaussian smearing, from which the energies are extrapolated to none. r²SCAN+rVV10 (cutoff 450 eV) chose the structures. PBEsol (420 eV), rev-vdW-DF2 (420 eV) and RPBE (420 eV) relaxed those again wherever they give a value, with no wider search. Each of these has its own lattice constant, with r²SCAN+rVV10's c/a. In the DFT code each final energy had a search for lower electronic states with collinear spins, which doesn't try every magnetic order. There is no spin–orbit, zero-point or thermal term, and no vibrations were calculated. The free atom is in each method's lowest state, which needn't be the real atom's.", "search": "Each layer has one atom in the face's smallest cell. It was relaxed from each deep hollow of the best stack so far. Each method then relaxed the best again from a shifted start with no symmetry, while the other places may be saddles. The buried layer began as the first, with its atom and the substrate's top one swapped. The face's smallest cell allows nothing with a longer period, such as a slightly denser or looser layer, a dislocation, a ripple, or an alloy or antiferromagnetic order within a layer, any of which could lie lower. The clean face is unreconstructed too, which favours wetting where the real one reconstructs.", "definitions": "A layer's energy is the best stack's with it less the best without it, for each atom, over the unstrained bulk metal. If the first is negative, a whole layer is lower than large islands on this bare surface, so the metal wets it in equilibrium. If it's positive, this pseudomorphic layer alone doesn't wet.", "known_errors": "This method missed our own mark against measurements. In r²SCAN+rVV10 the first layer's sign gave the observed growth in 29 of 35 pairs, and wrongly said 'wets' in 1 and 'does not wet' in 5, while guessing that metals alone are wetted gets 29. Most of the latter misses are cobalt's. Real growth needn't be in equilibrium, and no nitride or carbide was among those pairs. On twelve of their own faces, metals' layers, which should be zero, were within 0.04 eV of it (about 1% of their cohesive energies). The smallest cell can hold a layer that isn't stable. Growing a stack layer by layer can miss a lower one. ", "doubts": ["Some of these results are doubtful; see the notes after them."], "layers'_energies_over_the_bulk_metal_eV": {"layer 1": {"r²SCAN+rVV10": -0.36, "PBEsol": -0.49, "rev-vdW-DF2": -0.48, "RPBE": -0.52}, "layer 2": {"r²SCAN+rVV10": -0.03, "PBEsol": -0.03, "rev-vdW-DF2": -0.04, "RPBE": -0.04}, "layer 3": {"r²SCAN+rVV10": 0.06, "PBEsol": 0.06, "rev-vdW-DF2": 0.05, "RPBE": 0.05}}, "agreement_on_the_sign": {"layer 1": "all 4 methods agree", "layer 2": "too close to tell, as a value is within 0.04 eV of zero", "layer 3": "all 4 methods agree"}, "first_layer's_change_of_the_surface_energy_J_per_m2": {"r²SCAN+rVV10": -0.79, "PBEsol": -1.07, "rev-vdW-DF2": -1.05, "RPBE": -1.1}, "first_layer's_binding_against_free_atoms_eV": {"r²SCAN+rVV10": 3.54, "PBEsol": 3.57, "rev-vdW-DF2": 3.25, "RPBE": 2.54}, "first_layer_buried_under_the_substrate's_top_layer_over_lying_on_it_eV": {"r²SCAN+rVV10": 0.86, "PBEsol": 0.84, "rev-vdW-DF2": 0.85, "RPBE": 0.93}, "free_atom's_unpaired_electrons": {"r²SCAN+rVV10": 1.0, "PBEsol": 1.0, "rev-vdW-DF2": 1.0, "RPBE": 1.0}, "bulk_metal_cohesive_energy_eV": {"r²SCAN+rVV10": 3.17, "PBEsol": 3.09, "rev-vdW-DF2": 2.77, "RPBE": 2.02}, "in_r²SCAN+rVV10": {"surface_cell_ang": [[2.928, 0.0], [1.464, 2.536]], "bulk_metal": "fcc, with a = 4.077 Å", "principal_strains_of_the_layers_percent": {"against its own fcc (111)": [1.6, 1.6]}, "clean_slab": {"work_function_eV": 4.09}, "with 1 layer": {"neighbours_beneath_from_the_first_layer_up": ["3 Ti at 2.84 Å, and straight above Ti at a depth of 4.50 Å"], "top_layer's_other_places_over_this_one_eV": {"3 Ti at 2.84 Å": 0.02}, "Hirshfeld_moments_from_the_first_layer_up_muB": [0.0], "top_layer's_d_band_centre_within_-10_to_8_eV_of_the_Fermi_level_eV": -4.81, "work_function_eV": 3.73, "atoms_ang": ["Ti 0.000 0.000 2.000", "Ti 2.928 1.690 4.313", "Ti 0.000 0.000 6.680", "Ti 2.928 1.690 8.987", "Ti 0.000 -0.001 11.298", "Ti 2.928 1.690 13.609", "Ti 0.000 -0.001 15.950", "Ti 2.928 1.689 18.173", "Ag 4.392 2.535 20.452"]}, "with 2 layers": {"neighbours_beneath_from_the_first_layer_up": ["2 Ti at 2.87 Å and 1 Ti at 2.88 Å, and straight above Ti at a depth of 4.55 Å", "3 Ag at 2.88 Å"], "top_layer's_other_places_over_this_one_eV": {"3 Ag at 2.89 Å, and straight above Ti at a depth of 4.67 Å": 0.02}, "Hirshfeld_moments_from_the_first_layer_up_muB": [0.0, 0.0], "top_layer's_d_band_centre_within_-10_to_8_eV_of_the_Fermi_level_eV": -4.34, "work_function_eV": 4.28, "atoms_ang": ["Ti 0.000 0.000 2.000", "Ti 2.928 1.690 4.313", "Ti 0.000 -0.002 6.680", "Ti 2.928 1.686 8.989", "Ti 0.000 -0.006 11.301", "Ti 2.928 1.682 13.611", "Ti 0.000 -0.010 15.971", "Ti 2.928 1.679 18.192", "Ag 4.392 2.519 20.518", "Ag 5.856 3.362 22.853"]}, "with 3 layers": {"neighbours_beneath_from_the_first_layer_up": ["1 Ti at 2.88 Å and 2 Ti at 2.89 Å, and straight above Ti at a depth of 4.56 Å", "3 Ag at 2.89 Å", "3 Ag at 2.87 Å, and straight above Ti at a depth of 7.00 Å"], "top_layer's_other_places_over_this_one_eV": {"2 Ag at 2.87 Å and 1 Ag at 2.88 Å, and straight above Ag at a depth of 4.67 Å": 0.01}, "Hirshfeld_moments_from_the_first_layer_up_muB": [0.0, 0.0, 0.0], "top_layer's_d_band_centre_within_-10_to_8_eV_of_the_Fermi_level_eV": -4.34, "work_function_eV": 4.42, "atoms_ang": ["Ti 0.000 0.000 2.000", "Ti 2.928 1.690 4.313", "Ti 0.000 0.004 6.678", "Ti 2.928 1.698 8.987", "Ti 0.000 0.009 11.300", "Ti 2.928 1.702 13.605", "Ti 0.000 0.014 15.971", "Ti 2.928 1.706 18.194", "Ag 4.392 2.555 20.533", "Ag 5.856 3.403 22.878", "Ag 7.320 4.249 25.195"]}, "with the buried layer": {"top_atoms_ang": ["Ti 2.928 1.695 13.660", "Ti 0.000 0.005 15.876", "Ag 2.928 1.695 18.259", "Ti 4.392 2.541 20.593"]}}, "notes_on_the_results": {"doubts": ["The clean slab is magnetic in r²SCAN+rVV10, PBEsol, rev-vdW-DF2 and RPBE, which may be an artefact, and the energies there include whatever of that magnetism the metal quenches."]}, "run_times": ["r²SCAN+rVV10 relaxation of a bulk metal in the DFT code, 2 runs (1 to 2 atoms): 8 to 12 s each on 8 vCPUs (AMD EPYC).", "r²SCAN+rVV10 relaxation of a clean slab (8 atoms): 199 s on 16 vCPUs (AMD EPYC).", "r²SCAN+rVV10 relaxation of whole layers, with the search for lower states, in the DFT code, 8 runs (9 to 11 atoms): 211 to 523 s each on 8 vCPUs (AMD EPYC).", "r²SCAN+rVV10 relaxation of whole layers from a shifted start, with no symmetry, in the DFT code, 4 runs (9 to 11 atoms): 116 to 173 s each on 8 vCPUs (AMD EPYC).", "PBEsol relaxation of a bulk metal in the DFT code, 2 runs (1 to 2 atoms): 8 to 9 s each on 8 vCPUs (AMD EPYC).", "PBEsol relaxation of a clean slab (8 atoms): 15 s on 16 vCPUs (AMD EPYC).", "PBEsol relaxation of whole layers, with the search for lower states, in the DFT code, 4 runs (9 to 11 atoms): 153 to 236 s each on 8 vCPUs (AMD EPYC).", "PBEsol relaxation of whole layers from a shifted start, with no symmetry, in the DFT code, 4 runs (9 to 11 atoms): 97 to 253 s each on 8 vCPUs (AMD EPYC).", "rev-vdW-DF2 relaxation of a bulk metal in the DFT code, 2 runs (1 to 2 atoms): 6 to 9 s each on 8 vCPUs (AMD EPYC).", "rev-vdW-DF2 relaxation of a clean slab (8 atoms): 16 s on 16 vCPUs (AMD EPYC).", "rev-vdW-DF2 relaxation of whole layers, with the search for lower states, in the DFT code, 4 runs (9 to 11 atoms): 139 to 299 s each on 8 vCPUs (AMD EPYC).", "rev-vdW-DF2 relaxation of whole layers from a shifted start, with no symmetry, in the DFT code, 4 runs (9 to 11 atoms): 81 to 180 s each on 8 vCPUs (AMD EPYC).", "RPBE relaxation of a bulk metal in the DFT code, 2 runs (1 to 2 atoms): 8 to 9 s each on 8 vCPUs (AMD EPYC).", "RPBE relaxation of a clean slab (8 atoms): 10 s on 16 vCPUs (AMD EPYC).", "RPBE relaxation of whole layers, with the search for lower states, in the DFT code, 4 runs (9 to 11 atoms): 212 to 319 s each on 8 vCPUs (AMD EPYC).", "RPBE relaxation of whole layers from a shifted start, with no symmetry, in the DFT code, 4 runs (9 to 11 atoms): 73 to 106 s each on 8 vCPUs (AMD EPYC).", "r²SCAN+rVV10 single point of a clean slab, with the search for lower states, in the DFT code (8 atoms): 87 s on 16 vCPUs (AMD EPYC).", "r²SCAN+rVV10 states of a free atom in the DFT code (1 atoms): 28 s on 8 vCPUs (AMD EPYC).", "PBEsol single point of a clean slab, with the search for lower states, in the DFT code (8 atoms): 73 s on 16 vCPUs (AMD EPYC).", "PBEsol states of a free atom in the DFT code (1 atoms): 9 s on 8 vCPUs (AMD EPYC).", "rev-vdW-DF2 single point of a clean slab, with the search for lower states, in the DFT code (8 atoms): 48 s on 16 vCPUs (AMD EPYC).", "rev-vdW-DF2 states of a free atom in the DFT code (1 atoms): 23 s on 8 vCPUs (AMD EPYC).", "RPBE single point of a clean slab, with the search for lower states, in the DFT code (8 atoms): 84 s on 16 vCPUs (AMD EPYC).", "RPBE states of a free atom in the DFT code (1 atoms): 10 s on 8 vCPUs (AMD EPYC)."]}